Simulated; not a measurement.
{"title": "C dissolved in TiSi₂, between its sites and at its vacancies", "series": ["C in silicides, at vacancies", "C in silicides, between the sites", "Light impurities in TiSi₂, at Si vacancies", "Light impurities in TiSi₂, at Ti vacancies", "Light impurities in TiSi₂, between the sites"], "method": "Plane-wave PAW DFT in VASP 6.6.1, in a neutral periodic cell of the ideal crystal, of fixed size, with no spin–orbit coupling. The supercells have no spin, though PBEsol tested the guest's main structures for a moment. The learned potentials PET-OMat-S 1.0 and PET-MAD-S 1.6 proposed structures and shaped the optimiser's steps, and give none of the values. r²SCAN relaxed them with quicker settings: a coarse 2×2×2 k-mesh, a smearing of 0.2 eV, a cutoff of 400 eV, and softer PAW datasets, some with fewer semicore shells. Those also gave the guest's force constants, by central differences with the host held still. Its final energies are single points at 500 eV, with the recommended or harder datasets, on a 5×5×5 mesh in the coarse mesh's density (Harris's energy), extrapolated from a smearing of 0.1 eV to none. For those each structure was given any symmetry that it had within 0.1 Å, and stretched to those datasets' lattice, which was relaxed at 800 eV. r²SCAN+rVV10, PBEsol and RPBE gave single points at those structures on the coarse mesh, stretched to each one's own lattice (for r²SCAN+rVV10 only to first order, by the pressure), and take r²SCAN's correction for the mesh and its force constants. Each relaxed its own gases and elements.", "search": "Each potential relaxed the guest from starts all over the crystal and within 2.8 Å of each vacancy, and shook the lowest forms. Forms with a neighbour of another element in the vacancy, and the guest at that neighbour's site, were also sought. r²SCAN screened the unlike low ones by single points, and relaxed the likeliest. A lower form can be missed, and the guest meets no other defect or guest. Twenty random cases were searched again, harder and from another seed but with the same potentials. They gave no lower interstitial, and one trap that was 0.04 eV lower. ", "definitions": "A solution energy is that of putting one guest atom in the crystal, in the lowest form found, and is positive where that costs energy. It's static unless it has the zero-point energies, of the guest and the gas alone. At a vacancy the guest may take the empty site or lie beside it, and the removed atom joins its own pure element (diamond-cubic Si; hexagonal close-packed Ti), so those energies are lower in a crystal that is poor in that element, and the sites are not for one equilibrium. A binding energy is that gained when an interstitial guest meets a vacancy that is already there. A solubility is the guests per host atom in equilibrium with 1 bar of each named gas, for an ideal gas and guests that don't meet. Above about −2 it only says how far the guest's activity must fall for the solution to be dilute, and any compound that the guest forms with the host would cap it. Values at a temperature count the guest's own harmonic vibrations and its equivalent places, but not the host's vibrations, expansion, melting or changes of phase, which can be worth a decade or two. A relaxation volume is the defect's swelling of the crystal at a fixed shape: the rise in the cell's pressure times its volume, over the bulk modulus for an even scaling of the perfect crystal. A free crystal's can differ much where the crystal is anisotropic or its atoms shift under pressure, and a small one even in sign. The strain energy is roughly what the even swelling would release, and hasn't been taken off.", "known_errors": "We found no sound measurement for this sort of guest and host, so these values are unchecked. In tests, a still finer mesh moved solution and binding energies by up to 0.07 eV (6%) in eight cases, harder datasets at 600 eV by up to 0.04 eV (1%) in six, and a self-consistent density moved five solution energies by up to 0.03 eV (1%). Seventeen metals' vacancies were within 3% of a second program's. The fine mesh's own correction can be 0.6 eV (20 to 60%), so the other methods, which borrow it, aren't wholly independent. The cell's size wasn't tested. Relaxation volumes come from the coarse mesh, and were up to 12% off for five interstitials, and probably about 20% for copper's vacancy, though one doubtful test gave 50%.", "host": {"name": "TiSi₂", "structure": "the C54 phase", "space_group": "Fddd (70)", "r²SCAN lattice constants, Å": [4.783, 8.236, 8.526], "r²SCAN bulk modulus, under a uniform stretch with no relaxation, GPa": 151, "supercell": "96 sites, about 12 Å or more from their images", "formation energy, eV per atom": {"r²SCAN": -0.52, "r²SCAN+rVV10": -0.55, "PBEsol": -0.67, "RPBE": -0.52}, "r²SCAN mean Bader charges, e": {"Ti": 1.23, "Si": -0.62}}, "forms": {"as an interstitial": {"solution energy, eV": {"from diamond": {"static": {"r²SCAN": 1.97, "r²SCAN+rVV10": 1.98, "PBEsol": 1.91, "RPBE": 1.97}}, "from CH₄, leaving H₂": {"static": {"r²SCAN": 3.32, "r²SCAN+rVV10": 3.2, "PBEsol": 3.21, "RPBE": 3.41}, "with zero-point energies": {"r²SCAN": 2.74, "r²SCAN+rVV10": 2.62, "PBEsol": 2.64, "RPBE": 2.85}}}, "agreement": "r²SCAN, r²SCAN+rVV10, PBEsol and RPBE put the static solution energy from diamond from 1.91 to 1.98 eV, a spread of 4% of r²SCAN's value.", "log₁₀ of the solubility in this form": {"under CH₄ and H₂": {"100 °C": {"r²SCAN": -34.0, "r²SCAN+rVV10": -32.4, "PBEsol": -32.7, "RPBE": -35.6}, "400 °C": {"r²SCAN": -16.5, "r²SCAN+rVV10": -15.6, "PBEsol": -15.8, "RPBE": -17.4}, "800 °C": {"r²SCAN": -8.1, "r²SCAN+rVV10": -7.5, "PBEsol": -7.7, "RPBE": -8.7}}}, "r²SCAN's lowest form": {"form": "The guest lies 1.63 Å from the nearest site, which is one of Si.", "guest's nearest atoms' distances, Å": {"Si": [1.92, 1.92, 2.01, 2.01]}, "guest's Bader charge, e": -2.6, "guest's Bader volume, Å³": 13.5, "quanta of the guest's vibrations, meV": [42, 64, 69], "relaxation volume, Å³": 3.4, "strain energy of the fixed cell, eV": 0.0, "atoms around the guest (x y z from it, Å)": "Si -0.12 1.52 -1.17; Si 0.12 -1.52 -1.17; Si -1.26 -0.75 1.37; Si 1.26 0.75 1.37; Ti -2.32 0.00 -0.93; Ti 2.32 0.00 -0.93; Ti -1.16 1.98 1.17; Ti 1.16 -1.98 1.17; Ti 0.00 0.00 3.43; Si -1.22 0.68 -3.15; Si 1.22 -0.68 -3.15"}}, "at the Si vacancy": {"lone vacancy's formation energy, eV": {"r²SCAN": 2.46, "r²SCAN+rVV10": 2.6, "PBEsol": 2.92, "RPBE": 2.37}, "solution energy, with the making of the vacancy, eV": {"from diamond": {"static": {"r²SCAN": 2.94, "r²SCAN+rVV10": 3.05, "PBEsol": 3.41, "RPBE": 2.98}}, "from CH₄, leaving H₂": {"static": {"r²SCAN": 4.29, "r²SCAN+rVV10": 4.27, "PBEsol": 4.7, "RPBE": 4.42}, "with zero-point energies": {"r²SCAN": 3.71, "r²SCAN+rVV10": 3.69, "PBEsol": 4.13, "RPBE": 3.86}}}, "binding energy, eV": {"static": {"r²SCAN": 1.49, "r²SCAN+rVV10": 1.52, "PBEsol": 1.43, "RPBE": 1.36}, "with zero-point energies": {"r²SCAN": 1.49, "r²SCAN+rVV10": 1.52, "PBEsol": 1.43, "RPBE": 1.37}}, "agreement": "r²SCAN, r²SCAN+rVV10, PBEsol and RPBE put the static binding energy from 1.36 to 1.52 eV, a spread of 11% of r²SCAN's value.", "log₁₀ of the vacancies per host atom that would trap half of the guests": {"100 °C": {"r²SCAN": -20.7, "r²SCAN+rVV10": -21.0, "PBEsol": -19.9, "RPBE": -18.9}, "400 °C": {"r²SCAN": -11.7, "r²SCAN+rVV10": -11.9, "PBEsol": -11.2, "RPBE": -10.7}, "800 °C": {"r²SCAN": -7.5, "r²SCAN+rVV10": -7.7, "PBEsol": -7.2, "RPBE": -6.9}}, "in r²SCAN": {"form": "The guest lies 1.7 Å from the nearest site, which is one of Si. Site with no atom of its own within 0.7 Å: Si (1.7 Å from the guest).", "guest's nearest atoms' distances, Å": {"Si": [1.92, 1.92, 1.94], "Ti": [2.47]}, "guest's Bader charge, e": -2.45, "guest's Bader volume, Å³": 15.6, "quanta of the guest's vibrations, meV": [38, 59, 75], "relaxation volume, Å³": -1.3, "strain energy of the fixed cell, eV": 0.0, "atoms around the guest (x y z from it, Å)": "Si -1.34 -0.73 -1.16; Si -0.04 1.49 1.22; Si 0.08 -1.44 1.30; Ti 1.17 -1.95 -0.97; Ti -1.19 2.03 -0.99; Ti 2.32 0.05 1.10; Ti -2.35 0.03 1.12; Ti 0.03 0.07 -3.13"}}, "at the Ti vacancy": {"lone vacancy's formation energy, eV": {"r²SCAN": 4.17, "r²SCAN+rVV10": 4.26, "PBEsol": 4.15, "RPBE": 3.83}, "solution energy, with the making of the vacancy, eV": {"from diamond": {"static": {"r²SCAN": 5.53, "r²SCAN+rVV10": 5.63, "PBEsol": 5.58, "RPBE": 5.25}}, "from CH₄, leaving H₂": {"static": {"r²SCAN": 6.88, "r²SCAN+rVV10": 6.85, "PBEsol": 6.88, "RPBE": 6.69}, "with zero-point energies": {"r²SCAN": 6.3, "r²SCAN+rVV10": 6.28, "PBEsol": 6.32, "RPBE": 6.14}}}, "binding energy, eV": {"static": {"r²SCAN": 0.62, "r²SCAN+rVV10": 0.61, "PBEsol": 0.48, "RPBE": 0.55}, "with zero-point energies": {"r²SCAN": 0.61, "r²SCAN+rVV10": 0.6, "PBEsol": 0.48, "RPBE": 0.55}}, "agreement": "r²SCAN, r²SCAN+rVV10, PBEsol and RPBE put the static binding energy from 0.48 to 0.62 eV, a spread of 23% of r²SCAN's value.", "log₁₀ of the vacancies per host atom that would trap half of the guests": {"100 °C": {"r²SCAN": -9.0, "r²SCAN+rVV10": -8.9, "PBEsol": -7.2, "RPBE": -8.1}, "400 °C": {"r²SCAN": -5.3, "r²SCAN+rVV10": -5.2, "PBEsol": -4.3, "RPBE": -4.8}, "800 °C": {"r²SCAN": -3.6, "r²SCAN+rVV10": -3.5, "PBEsol": -3.0, "RPBE": -3.3}}, "in r²SCAN": {"form": "The guest lies 1.57 Å from the nearest site, which is one of Si. Site with no atom of its own within 0.7 Å: Ti (2.7 Å from the guest).", "guest's nearest atoms' distances, Å": {"Si": [1.89, 1.92, 1.97, 2.03]}, "guest's Bader charge, e": -2.62, "guest's Bader volume, Å³": 14.4, "quanta of the guest's vibrations, meV": [45, 70, 72], "relaxation volume, Å³": 0.9, "strain energy of the fixed cell, eV": 0.0, "atoms around the guest (x y z from it, Å)": "Si 0.17 -1.48 1.16; Si -0.17 1.60 1.05; Si -1.25 -0.61 -1.40; Si 1.24 0.79 -1.40; Ti -2.30 0.04 0.93; Ti 2.33 0.08 0.90; Ti 1.18 -1.93 -1.19; Si -1.17 0.77 3.12; Si 1.24 -0.62 3.13; Ti 0.03 0.03 -3.48"}}}, "run_times": ["a perfect crystal, relaxed in r²SCAN in VASP, 5 runs (2 to 6 atoms): 68 to 2,178 s each on 32 vCPUs (AMD EPYC, Intel Xeon).", "a perfect crystal, relaxed in PBEsol in VASP, 4 runs (2 to 6 atoms): 35 to 829 s each on 32 vCPUs (AMD EPYC).", "a perfect crystal, relaxed in RPBE in VASP, 4 runs (2 to 6 atoms): 33 to 1,400 s each on 32 vCPUs (AMD EPYC, Intel Xeon).", "a perfect crystal, relaxed in r²SCAN+rVV10 in VASP, 4 runs (2 to 6 atoms): 68 to 1,338 s each on 32 vCPUs (AMD EPYC).", "a reference gas, relaxed in r²SCAN in VASP, with its vibrations, 2 runs (2 to 5 atoms): 197 to 443 s each on 16 vCPUs (AMD EPYC).", "a reference gas, relaxed in PBEsol in VASP, with its vibrations, 2 runs (2 to 5 atoms): 195 to 223 s each on 16 vCPUs (AMD EPYC).", "a reference gas, relaxed in RPBE in VASP, with its vibrations, 2 runs (2 to 5 atoms): 90 to 269 s each on 16 vCPUs (AMD EPYC, Intel Xeon).", "a reference gas, relaxed in r²SCAN+rVV10 in VASP, with its vibrations, 2 runs (2 to 5 atoms): 550 to 2,214 s each on 16 vCPUs (AMD EPYC).", "single points in r²SCAN and r²SCAN+rVV10 in VASP, with Bader charges by critic2, and r²SCAN's levels on the fine mesh, 12 runs (95 to 97 atoms): 1,942 to 12,424 s each on 32 vCPUs (AMD EPYC, Intel Xeon).", "a PBEsol single point in VASP, on the coarse mesh, 12 runs (95 to 97 atoms): 324 to 635 s each on 16 vCPUs (AMD EPYC, Intel Xeon).", "a RPBE single point in VASP, on the coarse mesh, 12 runs (95 to 97 atoms): 373 to 650 s each on 16 vCPUs (AMD EPYC, Intel Xeon).", "a search for forms and paths with the learned potential PET-OMat-S 1.0, which only proposes structures (97 atoms): 978 s on 8 vCPUs (AMD EPYC).", "a search for forms and paths with the learned potential PET-MAD-S 1.6, which only proposes structures (97 atoms): 1,527 s on 8 vCPUs (AMD EPYC).", "the choice of the next runs, with any further paths from the learned potential PET-OMat-S 1.0, 8 runs: 2 to 49 s each on 4 vCPUs (AMD EPYC, Intel Xeon).", "a r²SCAN single point in VASP, to screen a proposed structure, 51 runs (95 to 97 atoms): 287 to 750 s each on 16 vCPUs (AMD EPYC, Intel Xeon).", "a r²SCAN relaxation in VASP, with the guest's force constants, 8 runs (96 to 97 atoms): 1,207 to 3,305 s each on 32 vCPUs (AMD EPYC, Intel Xeon).", "a r²SCAN search for a saddle in VASP, with the guest's force constants and a descent to its ends, 10 runs (97 atoms): 948 to 5,043 s each on 32 vCPUs (AMD EPYC, Intel Xeon).", "PBEsol single points in VASP, with and without spin, 4 runs (96 to 97 atoms): 884 to 1,271 s each on 16 vCPUs (AMD EPYC).", "a search for single sites' forms with the learned potential PET-MAD-S 1.6, which only proposes structures, 2 runs (95 atoms): 234 to 394 s each on 4 vCPUs (AMD EPYC).", "a search for single sites' forms with the learned potential PET-OMat-S 1.0, which only proposes structures, 2 runs (95 atoms): 161 to 222 s each on 4 vCPUs (AMD EPYC).", "a r²SCAN relaxation in VASP, 2 runs (95 atoms): 651 to 795 s each on 32 vCPUs (AMD EPYC).", "a search for the guest's forms at a vacancy with the learned potential PET-OMat-S 1.0, which only proposes structures, 4 runs (96 atoms): 115 to 145 s each on 8 vCPUs (AMD EPYC, Intel Xeon).", "a search for the guest's forms at a vacancy with the learned potential PET-MAD-S 1.6, which only proposes structures, 2 runs (96 atoms): 187 to 213 s each on 8 vCPUs (AMD EPYC)."]}